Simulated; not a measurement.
{"formula": "K2Mg2Ge2O7", "space_group": "P-31m", "property": "orbital make-up of the electronic states", "method": {"name": "r²SCAN, with Löwdin's projections of the states", "program": "our DFT code", "known_error": "In our tests on 61 crystals, our DFT code and VASP agreed within 0.05 eV on a centre and 1 point on a share nine times in ten, but another choice of orbitals often changes a share by 10 to 60% of itself, and typically moves a centre by 0.1 eV, or by 0.3 for an early metal's d and 0.7 for a metal's p."}, "notes": ["Our DFT code projects the states on free atoms' orbitals, made orthogonal by Löwdin's method, and our own script averages over energy, so counts and shares are approximate.", "A shell's centre is the mean energy of the middle 80% of its filled states, over all its element's atoms, and its marks are the means around their 10% and 90% points. Its count includes its share of the bonds, so a formally empty shell has one too.", "What a shell has below the lowest energy that is counted, as in the 2s bands of N, O and F, is left out, so its count can be short.", "Energies are from the valence-band top, and states are counted down to −12 eV, or −17 for K 3p and Ge 4s. A shell may have gaps between its marks, so its centre is a mean and needn't be a level. Weight in a distant band can pull a mark far out, and the centre too.", "The shares of the highest filled and the lowest empty state are means over any states that are degenerate with them. Those within 0.3 eV can differ, since a flatter band nearby can outweigh that state.", "The remaining notes are on the crystal's structure and ground state.", "The gap in r²SCAN is typically 20 to 30% too narrow, by our tests."], "caution": "Some of these results are doubtful; see the notes after them.", "values": {"filled_shells": {"K 3p": {"electrons_per_atom": 6.0, "centre_eV": -11.98, "lower_mark_eV": -12.7, "upper_mark_eV": -11.5}, "Ge 4s": {"electrons_per_atom": 0.5, "centre_eV": -6.58, "lower_mark_eV": -7.7, "upper_mark_eV": -4.7}, "Ge 4p": {"electrons_per_atom": 1.0, "centre_eV": -3.58, "lower_mark_eV": -5.3, "upper_mark_eV": -1.8}, "O 2p": {"electrons_per_atom": 5.2, "centre_eV": -1.76, "lower_mark_eV": -4.6, "upper_mark_eV": -0.3}}, "shares_within_0.3_eV_of_the_valence_band_top_percent": {"O 2p": 98, "the rest": 2}, "shares_within_0.3_eV_of_the_conduction_band_bottom_percent": {"Ge 4s": 19, "O 2p": 17, "Ge 4p": 1, "the rest": 64}, "shares_of_the_highest_filled_state_percent": {"O 2p": 98, "the rest": 2}, "shares_of_the_lowest_empty_state_percent": {"Ge 4s": 18, "O 2p": 14, "the rest": 68}}, "structure": {"cell": {"a": 5.198, "c": 6.774}, "sites": [["K", "2c", "1/3", "2/3", 0], ["Mg", "2d", "1/3", "2/3", 0.5], ["Ge", "2e", 0, 0, 0.2673], ["O", "1a", 0, 0, 0], ["O", "6k", 0.3287, 0, 0.3241]], "relaxed_in": "r²SCAN", "starting_structure": "a guess, made by putting other elements into another crystal's structure, and relaxing or resizing it with learned potentials"}, "ground_state": {"method": "r²SCAN", "program": "our DFT code", "energy_above_hull_meV_per_atom": 0, "magnetic_order": "none"}, "notes_on_the_results": {"notes": ["The highest energy at which K 3p holds most of the states is −11.44 eV, and the next band begins 3.60 eV above that.", "The rest of the states lies in shells that aren't named, such as most elements' outer s, or in no orbital, as between the atoms. At the conduction-band bottom it is so large that the named shells are a poor description. Most metals' empty p shells aren't projected on, so their neighbours' counts and shares take in part of that weight."]}, "run_times": {"this_property": ["Our DFT code, r²SCAN single point with density of states (13 atoms, 144 k-points, 1,152-point k-mesh for the density of states): 12 s on 16 vCPUs (Intel Xeon)."]}}